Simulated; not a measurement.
{"formula": "Fr4CdBi2", "space_group": "R-3m", "property": "band gap", "method": {"name": "HSE06, without phonons or spin–orbit coupling, but for the values that name the coupling", "program": "dft", "known_error": "In our tests on 56 compounds of Tl, Pb or Bi, HSE06 without spin–orbit coupling missed the measured gap by 0.5 eV on average, and was usually too wide."}, "notes": ["The change that spin–orbit coupling makes to the gap is from HSE06 made self-consistent with it.", "The gap with the coupling is the one to compare with measurement.", "In our tests on 16 gaps under 4 eV, HSE06 with the coupling was 0.2 eV narrower than measured on average, and it can be 1 eV narrower in an ionic crystal.", "Coordinates of k are in the reciprocal axes of the conventional cell.", "The remaining notes are on the crystal's structure and ground state.", "Nearly all the compounds of Fr from which the hull is built are copies of like elements' compounds, so a missing competing phase is likelier than usual.", "The ground state's two gaps alone don't show whether spin–orbit coupling has inverted the bands."], "caution": "Some of these results are doubtful; see the notes after them.", "values": {"band_gap_eV": 0.57, "gap_type": "indirect", "valence_top_at": "zone-boundary point k = (0.5, 0, 0.5)", "conduction_bottom_at": "Γ", "least_direct_gap_eV": 0.85, "least_direct_gap_at": "Γ", "band_gap_with_spin_orbit_eV": 0.34, "gap_type_with_spin_orbit": "direct, or nearly so", "least_direct_gap_with_spin_orbit_eV": 0.34}, "structure": {"cell": {"a": 6.665, "c": 31.821}, "sites": [["Fr", "6c", 0, 0, 0.2082], ["Fr", "6c", 0, 0, 0.3747], ["Cd", "3a", 0, 0, 0], ["Bi", "6c", 0, 0, 0.0858]], "relaxed_in": "r²SCAN+rVV10", "starting_structure": "a guess, made by putting other elements into another crystal's structure, with its cell estimated from like compounds, by learned potentials and a fit to DFT's volumes"}, "ground_state": {"method": "r²SCAN+rVV10", "program": "dft", "energy_above_hull_meV_per_atom": 0, "band_gap_eV": 0.35, "band_gap_with_spin_orbit_eV": 0.2, "magnetic_order": "none"}, "notes_on_the_results": {"notes": ["In so narrow a gap the coupling may have inverted the bands, which this calculation doesn't check."]}, "run_times": {"this_property": ["HSE06 single point (7 atoms, 32 k-points): 22 s on 16 vCPUs (Intel Xeon).", "HSE06 single point with band energies (7 atoms, 16 k-points, bands at 2 k-points): 21 s on 16 vCPUs (Intel Xeon).", "HSE06 single point with band energies (7 atoms, 25 k-points, bands at 3 k-points): 14 s on 32 vCPUs (Intel Xeon).", "HSE06+SOC single point with band energies, 3 runs (7 atoms, 25 k-points): from 43 min (bands at 1 k-point) to 51 min (bands at 3 k-points) on 32 vCPUs (Intel Xeon), summing to 2.4 h.", "Together these used 77 vCPU-hours."]}}